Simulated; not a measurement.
{"material": "C2/c Lu₂SiO₅(11-1) on Pnma Ca₂Si(001)", "family": "junctions of semiconductors and insulators", "design": {"substrate": "Ca2Si", "film": "Lu2SiO5", "fit": 1}, "method": "One abrupt interface between two stoichiometric slabs in vacuum, at 0 K, with the film strained to the substrate. Indices are on the axes of each space group's standard setting. Each crystal was relaxed beforehand in r²SCAN+rVV10 in VASP. The learned potential PET-MAD ranked its faces and endings, and with D3 chose the arrangement, and but for magnetic metals and some other magnets set the film's thinning and inner displacements and each slab's far face, which DFT holds as they are. r²SCAN+rVV10 in our DFT code (PAW, 480 eV, dipole correction) relaxed up to 6 Å on each side of the interface, and the same atoms of each slab alone, for up to three pairs of endings. The values are those of the pair with the highest work of separation less the cost of its two cuts, which is the potential's less what the bare slabs gain in DFT. Band edges are those of the unstrained bulk crystals in HSE06, plus any spin–orbit shift from r²SCAN in VASP, lined up by the atoms' potentials in each slab's middle, and followed to the interface along any field there.", "check_against_measurements": {"summary": "The valence offsets were compared with published measurements on 103 pairs, whatever face was measured, and the conduction offsets on 40, many of them derived from measured gaps. They were 0.91 and 0.93 eV off (root mean square). Half of the valence offsets were within 0.38 eV, but 19 missed by over 1 eV, and the worst by 3.9 eV. Sorted afterwards, those with a face that is said to be made neutral by a partly filled plane, or with a warning of a field, did no better than predicting no change, and those with a gap of over 6 eV were about 1.2 eV off. The work and the dipole are unchecked. About a fifth of the library was added after this comparison: most of its magnets, ordered alloys and semimetals, every crystal of over 24 atoms, and those with Pr, Nd or a noble gas.", "properties": {"valence offset": {"bar": "missed, with a mean error in a change of 0.92 eV, against a bar of 0.35 and 1.76 for predicting no change", "least_change_taken_as_resolved": "0.95 eV"}, "conduction offset": {"bar": "missed, with a mean error in a change of 0.70 eV, against a bar of 0.35 and 1.42 for predicting no change", "least_change_taken_as_resolved": "0.95 eV"}}}, "known_limit": "Where our DFT code holds a lanthanide's 4f shell in the core, it uses pslibrary's PAW files with an added f projector. That projector was set by agreement with VASP, so a repeat in VASP isn't wholly independent.", "warnings": ["The 4f electrons of Lu are held in the core, as for a trivalent atom, by pslibrary's PAW files with an added f projector that was set by agreement with VASP.", "Only those faces of Lu₂SiO₅ that have small cells were tried, so it may have one of lower energy.", "Nothing tests how far the two crystals would react in time, or whether this interface could be grown. Other faces, endings or oxygen contents can give very different values."], "caution": "Some of these results are doubtful; see the notes after them.", "substrate": {"formula": "Ca2Si", "space_group": "Pnma", "lattice_lengths_A": [7.59, 4.809, 8.998], "face": "(001)", "cells_in_the_ending": 1, "outer_planes_before_relaxing": "Ca, CaSi at 0.8 Å, CaSi at 2.4 Å", "on_the_relaxed_bare_face": "each element's outermost atom lies at a depth of 0.0 Å for Ca and 0.6 Å for Si", "hse06_gap_eV": 0.68, "r2scan_rvv10_gap_without_spin_orbit_coupling_eV": 0.5, "spin_orbit_coupling_included": false, "bare_ionisation_energy_eV": 2.78, "bare_electron_affinity_eV": 2.11}, "film": {"formula": "Lu2SiO5", "space_group": "C2/c", "lattice_lengths_A": [14.141, 6.564, 10.09], "face": "(11-1)", "cells_in_the_ending": 1, "outer_planes_before_relaxing": "LuO₂, LuSiO₃ at 0.9 Å, Lu₂O at 1.6 Å, O₂ at 2.0 Å (the cut goes through a plane of LuO₃, and leaves it partly filled, with LuO₂)", "on_the_relaxed_bare_face": "each element's outermost atom lies at a depth of 0.0 Å for O, 0.3 Å for Lu and 0.8 Å for Si", "note": "The lattice lengths are the unstrained crystal's, and the bare levels the strained film's.", "hse06_gap_eV": 6.52, "r2scan_rvv10_gap_without_spin_orbit_coupling_eV": 5.37, "spin_orbit_coupling_included": true, "bare_ionisation_energy_eV": 7.37, "bare_electron_affinity_eV": 0.86}, "fit": "1 cell of Lu₂SiO₅(11-1) on 2 of Ca₂Si(001), with [1-10] along [100], in 73.0 Å² and 188 atoms; the film is strained by +3.4% and −2.8% in the plane and +0.6% along its normal", "values": {"valence_offset_eV": -4.88, "conduction_offset_eV": 0.96, "work_of_separation_J_per_m2": 1.33, "shortest_distance_across_A": 2.23, "interface_dipole_eV": -0.29, "alignment": "straddling (type I), with the lower conduction edge in Ca₂Si and the higher valence edge in Ca₂Si"}, "standard_errors": {}, "definitions": {"valence_offset_eV": "The film's valence edge less the substrate's.", "conduction_offset_eV": "The film's conduction edge less the substrate's.", "work_of_separation_J_per_m2": "The energy to part the interface into two relaxed slabs, with the film still strained.", "shortest_distance_across_A": "The shortest distance between an atom of the substrate and one of the film.", "interface_dipole_eV": "How far joining raises the film's levels against the substrate's, from where a common vacuum level puts them."}, "search": ["the learned potential PET-MAD, with D3's dispersion, relaxed 32 placings, and has a work of separation of 1.45 J/m² for this one", "Ca₂Si ends, before relaxing and in one cell of its face, in Ca, CaSi at 0.8 Å, CaSi at 2.4 Å", "Lu₂SiO₅ ends, before relaxing and in one cell of its face, in LuO₂, LuSiO₃ at 0.9 Å, Lu₂O at 1.6 Å, O₂ at 2.0 Å (the cut goes through a plane of LuO₃, and leaves it partly filled, with LuO₂)"], "other_endings": [], "bonding": "shortest distance across 2.23 Å (O–Ca, the film's atom first); contacts within 1.17 times their covalent radii and 0.7 Å of both atoms' shortest: O–Ca 6.8 per nm² at 2.23–2.59 Å, Lu–Si 2.7 per nm² at 2.79–2.97 Å, Lu–Ca 2.7 per nm² at 4.04–4.10 Å", "structure": {"cell_A": [[0.0, 7.59, 0.0], [-9.618, 0.0, 0.0], [0.0, 0.0, 57.6]], "symbols": "Ca Si Ca Ca Si Ca Ca Si Ca Ca Si Ca Ca Si Ca Ca Si Ca Ca Si Ca Ca Si Ca Ca Si Ca Ca Si Ca Ca Si Ca Ca Si Ca Ca Si Ca Ca Si Ca Ca Si Ca Ca Si Ca Ca Si Ca Ca Si Ca Ca Si Ca Ca Si Ca O O Lu O O Lu O Si O Lu Lu O O O Si O O Si O O O Lu Lu O Si O Lu O O Lu O O O O Lu O O Lu O Si O Lu Lu O O O Si O O Si O O O Lu Lu O Si O Lu O O Lu O O O O Lu O O Lu O Si O Lu Lu O O O Si O O Si O O O Lu Lu O Si O Lu O O Lu O O O O Lu O O Lu O Si O Lu Lu O O O Si O O Si O O O Lu Lu O Si O Lu O O Lu O O", "substrate_atoms": 60, "positions_from_the_learned_potential_A": [[-1.2, 3.54, 6.75], [-3.61, 1.94, 7.38], [-3.62, 6.58, 7.4], [-1.2, 1.07, 8.87], [-1.21, 5.68, 9.03], [-3.61, 3.68, 9.78], [-3.6, 7.48, 11.04], [-1.2, 1.92, 11.72], [-1.2, 4.97, 11.98], [-3.61, 2.62, 13.33], [-3.61, 5.67, 13.59], [-1.2, 0.15, 14.26], [-1.2, 3.94, 15.55], [-3.61, 1.87, 16.22], [-3.61, 6.42, 16.48], [-1.2, 1.17, 17.83], [-1.2, 5.72, 18.09], [-3.61, 3.65, 18.76], [-3.61, 7.44, 20.04], [-1.2, 1.92, 20.72], [-1.2, 4.97, 20.98], [-3.61, 2.62, 22.33], [-3.61, 5.67, 22.59], [-1.18, 0.11, 23.28], [-1.13, 3.89, 24.5], [-3.6, 1.84, 25.19], [-3.63, 6.6, 25.46], [-1.03, 1.12, 26.86], [-1.23, 5.65, 26.87], [-3.73, 3.95, 27.12], [-6.01, 3.54, 6.75], [-8.42, 1.94, 7.38], [-8.42, 6.58, 7.4], [-6.01, 1.07, 8.87], [-6.02, 5.68, 9.03], [-8.42, 3.68, 9.78], [-8.41, 7.48, 11.04], [-6.01, 1.92, 11.72], [-6.01, 4.97, 11.98], [-8.42, 2.62, 13.33], [-8.42, 5.67, 13.59], [-6.01, 0.15, 14.26], [-6.01, 3.94, 15.55], [-8.42, 1.87, 16.22], [-8.42, 6.42, 16.48], [-6.01, 1.17, 17.83], [-6.01, 5.72, 18.09], [-8.42, 3.65, 18.76], [-8.42, 7.44, 20.04], [-6.01, 1.92, 20.72], [-6.01, 4.97, 20.98], [-8.42, 2.62, 22.33], [-8.42, 5.67, 22.59], [-6.03, 0.16, 23.33], [-6.1, 3.86, 24.57], [-8.38, 1.82, 25.15], [-8.39, 6.4, 25.47], [-6.22, 1.0, 27.3], [-6.0, 5.71, 27.02], [-8.19, 4.22, 28.21], [-5.33, 1.56, 50.85], [-0.67, 4.15, 50.66], [-7.36, 0.99, 50.46], [-3.45, 4.51, 50.26], [-2.39, 2.12, 50.12], [-5.33, 3.6, 50.02], [-9.17, 7.46, 50.13], [-2.07, 3.69, 49.98], [-7.51, 2.81, 49.57], [-3.8, 0.82, 49.43], [-8.82, 4.53, 49.24], [-6.6, 5.33, 49.3], [-6.69, 0.31, 48.63], [-1.96, 7.35, 48.69], [-0.33, 7.52, 48.73], [-1.7, 3.96, 48.35], [-4.82, 2.48, 48.3], [-6.08, 6.44, 48.2], [-4.48, 6.64, 48.18], [-9.48, 6.17, 47.88], [-9.49, 1.2, 47.8], [-7.42, 1.91, 47.29], [-2.54, 5.72, 47.33], [-8.6, 3.66, 47.18], [-4.43, 2.81, 46.75], [-6.65, 6.2, 46.71], [-1.02, 2.73, 46.71], [-4.18, 4.38, 46.52], [-3.09, 1.95, 46.44], [-8.64, 5.45, 46.02], [-5.7, 2.26, 45.91], [-1.12, 4.65, 45.74], [-3.02, 6.58, 45.39], [-8.05, 1.33, 45.22], [-5.17, 5.79, 45.11], [-1.05, 1.69, 44.7], [-9.55, 6.85, 44.61], [-3.15, 0.92, 44.49], [-7.09, 4.79, 44.55], [-9.33, 0.83, 44.36], [-5.17, 7.59, 43.98], [-1.58, 5.54, 43.88], [-6.36, 1.73, 43.81], [-4.26, 2.52, 43.5], [-4.28, 5.14, 43.23], [-9.24, 4.68, 43.0], [-7.62, 4.75, 43.02], [-8.92, 1.14, 42.81], [-2.43, 7.35, 42.81], [-3.73, 3.74, 42.6], [-2.11, 3.81, 42.62], [-7.07, 3.35, 42.39], [-7.09, 5.97, 42.11], [-4.99, 6.76, 41.81], [-0.15, 2.95, 41.74], [-6.18, 0.9, 41.64], [-2.02, 0.07, 41.26], [-4.26, 3.7, 41.07], [-8.2, 7.57, 41.12], [-1.8, 1.64, 41.0], [-0.68, 6.8, 40.92], [-6.18, 2.71, 40.51], [-3.3, 7.16, 40.39], [-8.33, 1.91, 40.23], [-0.58, 3.85, 39.89], [-5.61, 6.19, 39.72], [-2.73, 3.05, 39.61], [-8.22, 6.55, 39.2], [-7.11, 4.12, 39.11], [-0.71, 5.78, 38.99], [-4.65, 2.06, 39.05], [-6.89, 5.69, 38.86], [-2.73, 4.85, 38.48], [-8.76, 2.81, 38.38], [-3.92, 6.59, 38.31], [-1.82, 7.38, 38.0], [-1.84, 2.41, 37.73], [-6.8, 1.94, 37.5], [-5.18, 2.02, 37.52], [-6.48, 5.99, 37.31], [-9.6, 4.62, 37.31], [-1.29, 1.01, 37.1], [-9.29, 1.08, 37.12], [-4.63, 0.62, 36.89], [-4.65, 3.24, 36.61], [-2.55, 4.03, 36.31], [-7.32, 0.21, 36.24], [-3.74, 5.76, 36.14], [-9.2, 4.93, 35.76], [-1.82, 0.97, 35.57], [-5.76, 4.84, 35.62], [-8.98, 6.5, 35.5], [-7.86, 4.07, 35.42], [-3.74, 7.57, 35.01], [-0.86, 4.43, 34.9], [-5.85, 6.76, 34.67], [-7.79, 1.04, 34.3], [-3.22, 3.53, 34.13], [-0.31, 0.27, 34.07], [-5.86, 3.75, 33.72], [-4.68, 1.38, 33.49], [-7.89, 3.01, 33.48], [-2.32, 7.16, 33.38], [-4.5, 2.98, 33.3], [-0.32, 2.11, 32.92], [-6.32, 0.04, 32.81], [-1.48, 3.92, 32.83], [-8.98, 4.59, 32.45], [-9.2, 7.16, 32.06], [-4.42, 6.82, 31.65], [-2.81, 6.93, 31.85], [-4.24, 3.36, 31.73], [-7.27, 1.77, 31.66], [-8.56, 5.78, 31.42], [-6.95, 6.06, 31.43], [-2.18, 5.49, 31.46], [-2.2, 0.46, 30.81], [-0.09, 1.37, 30.91], [-5.23, 5.2, 30.28], [-1.41, 3.01, 30.52], [-6.87, 2.17, 30.12], [-9.15, 5.48, 29.95], [-3.5, 2.15, 30.19], [-6.71, 3.76, 29.96], [-5.52, 1.46, 29.54], [-1.57, 4.9, 29.53], [-8.22, 1.78, 29.26], [-3.61, 4.09, 29.28]], "relaxed_positions_A": [[-1.2, 3.54, 6.75], [-3.61, 1.94, 7.38], [-3.62, 6.58, 7.4], [-1.2, 1.07, 8.87], [-1.21, 5.68, 9.03], [-3.61, 3.68, 9.78], [-3.6, 7.48, 11.04], [-1.2, 1.92, 11.72], [-1.2, 4.97, 11.98], [-3.61, 2.62, 13.33], [-3.61, 5.67, 13.59], [-1.2, 0.15, 14.26], [-1.2, 3.94, 15.55], [-3.61, 1.87, 16.22], [-3.61, 6.42, 16.48], [-1.2, 1.17, 17.83], [-1.2, 5.72, 18.09], [-3.61, 3.65, 18.76], [-3.61, 7.44, 20.04], [-1.2, 1.92, 20.72], [-1.2, 4.97, 20.98], [-3.61, 2.62, 22.33], [-3.61, 5.67, 22.59], [-1.18, 0.12, 23.26], [-1.14, 3.93, 24.48], [-3.59, 1.88, 25.23], [-3.66, 6.63, 25.44], [-1.05, 1.17, 26.85], [-1.24, 5.69, 26.85], [-3.73, 4.01, 27.13], [-6.01, 3.54, 6.75], [-8.42, 1.94, 7.38], [-8.42, 6.58, 7.4], [-6.01, 1.07, 8.87], [-6.02, 5.68, 9.03], [-8.42, 3.68, 9.78], [-8.41, 7.48, 11.04], [-6.01, 1.92, 11.72], [-6.01, 4.97, 11.98], [-8.42, 2.62, 13.33], [-8.42, 5.67, 13.59], [-6.01, 0.15, 14.26], [-6.01, 3.94, 15.55], [-8.42, 1.87, 16.22], [-8.42, 6.42, 16.48], [-6.01, 1.17, 17.83], [-6.01, 5.72, 18.09], [-8.42, 3.65, 18.76], [-8.42, 7.44, 20.04], [-6.01, 1.92, 20.72], [-6.01, 4.97, 20.98], [-8.42, 2.62, 22.33], [-8.42, 5.67, 22.59], [-6.06, 0.17, 23.27], [-6.12, 3.88, 24.57], [-8.37, 1.87, 25.19], [-8.39, 6.45, 25.47], [-6.21, 1.05, 27.27], [-6.03, 5.74, 27.07], [-8.25, 4.12, 28.17], [-5.31, 1.48, 50.74], [-0.65, 4.07, 50.55], [-7.34, 0.92, 50.35], [-3.43, 4.43, 50.15], [-2.36, 2.04, 50.01], [-5.31, 3.52, 49.9], [-9.14, 7.38, 50.02], [-2.04, 3.61, 49.87], [-7.49, 2.73, 49.46], [-3.77, 0.74, 49.32], [-8.79, 4.45, 49.13], [-6.57, 5.26, 49.19], [-6.67, 0.23, 48.51], [-1.93, 7.28, 48.58], [-0.31, 7.44, 48.62], [-1.67, 3.89, 48.24], [-4.8, 2.4, 48.19], [-6.06, 6.36, 48.09], [-4.45, 6.56, 48.07], [-9.46, 6.09, 47.77], [-9.47, 1.12, 47.69], [-7.4, 1.83, 47.18], [-2.52, 5.65, 47.22], [-8.58, 3.58, 47.07], [-4.4, 2.73, 46.64], [-6.63, 6.12, 46.6], [-1.0, 2.65, 46.6], [-4.16, 4.3, 46.41], [-3.07, 1.87, 46.33], [-8.62, 5.37, 45.91], [-5.68, 2.18, 45.8], [-1.1, 4.57, 45.63], [-3.0, 6.5, 45.28], [-8.03, 1.25, 45.11], [-5.14, 5.71, 45.0], [-1.02, 1.61, 44.59], [-9.52, 6.77, 44.5], [-3.12, 0.84, 44.38], [-7.07, 4.71, 44.44], [-9.3, 0.75, 44.25], [-5.15, 7.51, 43.87], [-1.56, 5.46, 43.77], [-6.34, 1.65, 43.7], [-4.24, 2.44, 43.39], [-4.26, 5.06, 43.12], [-9.22, 4.6, 42.89], [-7.6, 4.67, 42.91], [-8.9, 1.06, 42.7], [-2.4, 7.28, 42.7], [-3.71, 3.66, 42.49], [-2.09, 3.73, 42.51], [-7.05, 3.27, 42.28], [-7.07, 5.89, 42.0], [-4.96, 6.68, 41.7], [-0.12, 2.87, 41.63], [-6.16, 0.83, 41.53], [-2.0, -0.01, 41.14], [-4.23, 3.62, 40.96], [-8.18, 7.49, 41.01], [-1.78, 1.56, 40.89], [-0.66, 6.72, 40.81], [-6.16, 2.63, 40.4], [-3.27, 7.08, 40.28], [-8.3, 1.84, 40.12], [-0.56, 3.77, 39.78], [-5.59, 6.11, 39.61], [-2.7, 2.97, 39.5], [-8.2, 6.47, 39.09], [-7.08, 4.04, 39.0], [-0.68, 5.7, 38.88], [-4.63, 1.98, 38.94], [-6.86, 5.61, 38.75], [-2.71, 4.77, 38.37], [-8.74, 2.73, 38.27], [-3.9, 6.51, 38.2], [-1.8, 7.3, 37.89], [-1.82, 2.33, 37.62], [-6.78, 1.87, 37.39], [-5.16, 1.94, 37.41], [-6.46, 5.91, 37.2], [-9.58, 4.54, 37.2], [-1.27, 0.93, 36.99], [-9.27, 1.0, 37.01], [-4.61, 0.54, 36.78], [-4.63, 3.16, 36.5], [-2.52, 3.95, 36.2], [-7.3, 0.14, 36.13], [-3.72, 5.68, 36.03], [-9.18, 4.85, 35.65], [-1.79, 0.89, 35.46], [-5.74, 4.76, 35.51], [-8.96, 6.42, 35.39], [-7.84, 3.99, 35.31], [-3.72, 7.49, 34.9], [-0.83, 4.35, 34.78], [-5.87, 6.67, 34.61], [-7.8, 0.99, 34.23], [-3.17, 3.41, 34.22], [-0.28, 0.23, 33.95], [-5.75, 3.69, 33.56], [-4.76, 1.28, 33.61], [-7.83, 2.95, 33.36], [-2.33, 7.19, 33.27], [-4.39, 2.83, 33.32], [-0.3, 2.04, 32.77], [-6.3, -0.03, 32.75], [-1.53, 3.77, 32.76], [-8.98, 4.51, 32.4], [-9.22, 7.1, 32.01], [-4.42, 6.78, 31.55], [-2.79, 6.87, 31.75], [-3.67, 2.94, 31.88], [-7.14, 1.73, 31.65], [-8.58, 5.72, 31.38], [-6.98, 6.06, 31.36], [-2.13, 5.41, 31.47], [-2.16, 0.37, 30.69], [-0.1, 1.28, 30.77], [-5.37, 5.4, 29.94], [-1.34, 2.89, 30.14], [-6.81, 2.17, 30.11], [-9.19, 5.41, 29.92], [-3.43, 2.12, 30.04], [-6.66, 3.77, 29.98], [-5.46, 1.46, 29.51], [-1.6, 4.88, 29.49], [-8.17, 1.78, 29.27], [-3.69, 4.15, 29.35]], "largest_force_eV_per_A": 0.069}, "notes_on_the_results": {"warnings": ["Lu₂SiO₅'s bare levels, and so the dipole, are those of its partly filled plane, and may be far from a real surface's. So may the line-up, where the crystals hardly bond."]}, "run_times": ["structure search with the learned potential PET-MAD and D3 (188 atoms): 1,018 s on 16 vCPUs (AMD EPYC).", "r²SCAN+rVV10 potentials and edges of a bulk crystal in our DFT code (12 atoms): 7 s on 16 vCPUs (AMD EPYC).", "HSE06 band edges of a bulk crystal in our DFT code (12 atoms): 19 s on 16 vCPUs (Intel Xeon).", "r²SCAN+rVV10 potentials and edges of a bulk crystal in our DFT code (32 atoms): 26 s on 16 vCPUs (AMD EPYC).", "HSE06 band edges of a bulk crystal in our DFT code (32 atoms): 62 s on 60 vCPUs (AMD EPYC).", "r²SCAN+rVV10 relaxation of a slab in our DFT code, 3 runs (128 to 188 atoms): 470 to 3,788 s each on 16 vCPUs (AMD EPYC).", "r²SCAN+rVV10 single point of a slab in our DFT code, 2 runs (128 to 188 atoms): 177 to 2,203 s each on 16 vCPUs (AMD EPYC, Intel Xeon).", "r²SCAN+rVV10 relaxation of a slab in our DFT code (60 atoms): 44 s on 16 vCPUs (AMD EPYC).", "r²SCAN+rVV10 single point of a slab in our DFT code (60 atoms): 31 s on 16 vCPUs (AMD EPYC)."]}